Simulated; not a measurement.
{"subject": "Segregation of F to the Σ5 (310)[001] symmetric tilt boundary of Mo (bcc)", "series": ["Guests at the Σ5 (310)[001] symmetric tilt boundary of Mo (bcc), in which the guest changes", "F at the grain boundaries of Mo (bcc), in which the boundary changes", "F at the Σ5 (310)[001] symmetric tilt boundary of bcc metals, in which the host changes"], "method": "Plane-wave PAW r²SCAN, at a cutoff of 570 eV, with no spin–orbit coupling, zero-point energy or entropy. The periodic cell has 130 sites and one guest for every 0.78 nm² of the boundary, 9.3 Å from its images. Its size is fixed, and its second boundary, whose atoms are held, is 13.2 Å away. The learned potential PET-MAD proposed forms at the boundary from 56 starts. r²SCAN relaxed 11 of those forms, mostly the likeliest to be lowest. The perfect crystal, in a cell of 128 sites, was searched likewise. The starts had the guest both on sites and in holes, and an atom that it replaces goes to the perfect crystal. A guest beside a vacancy wasn't tried, and a large one may lie lower there. Relaxations ran to 0.015 eV/Å, looser than the program's default, on 5 k-points with a Gaussian smearing of 0.25 eV. Each energy is a single point on 26 k-points, at a smearing of 0.15 eV, with a search for lower electronic states, extrapolated to no smearing. In those the program solves a few k-points and interpolates to the rest, which isn't its default, and the search's trials take a coarser mesh. The other cells' meshes are about as dense. The other methods are such single points on r²SCAN's lowest structures, scaled to their own volume of Mo: PBEsol (510 eV, lengths × 0.9932) and RPBE (510 eV, lengths × 1.008). Neighbours are an element's atoms up to 1.25 times as far as its nearest. A segregation energy is a form's energy less that of the guest's lowest form in the perfect crystal, so a negative one means that the boundary binds it. Whether the guest would dissolve or precipitate isn't tested.", "known_errors": "In our tests on 14 cases in metals, twice the area moved the lowest segregation energy by 0.04 eV on average (6% of the mean size, and at most 0.20 eV), and the change in the work of separation by 0.05 eV on average (5% of the mean size, and at most 0.39 eV). Harder searches on other potentials found a form over 0.05 eV lower, in the bulk or at the boundary, in none of 40 random cases, and on the faces in 1 of 40.", "lab_check": "This sort missed its lab check, of segregation energies in metals. Differences between guests' enthalpies in one metal were off by 0.43 eV, or 139% of their measured size. The median of three of our higher-energy boundaries stood for a polycrystal. Ours is the lowest site's energy at 0 K, while a measurement is made hot, and averages over many sites.", "clean_boundary": {"method": "r²SCAN", "crystal": "bcc", "sigma": 5, "disorientation_deg": 36.87, "energy_J_m2": 1.835, "excess_volume_A": 0.24, "work_of_separation_J_m2": 4.91, "roomiest_hole_radius_A": 2.19, "roomiest_hole_radius_in_the_bulk_A": 1.76, "repeat_in_coincidence_cells": 1, "found_by": "A search of 1,734 trials on interatomic potentials, ranked by the learned PET-MAD, varied the grains' slide, the boundary's number of atoms and its repeat, at the crystal's composition. r²SCAN relaxed the lowest candidates, and this is the lowest of those that ended soundly, or the simplest that ties with it."}, "in_the_perfect_crystal": [{"form": "in place of Mo", "r²SCAN": {"site_without_the_guest": {"neighbours": "14 Mo at a mean 2.91 Å", "Voronoi_volume_A3": 15.6}, "guest_off_that_site_A": 1.08, "guest_to_neighbours_A": {"Mo": [2.16, 2.32, 2.32, 2.33, 2.33]}, "guest_Voronoi_volume_A3": 14.8, "largest_move_of_the_host_A": 0.09, "guest_Bader_charge_e": -0.79}}, {"form": "interstitial", "r²SCAN": {"nearest_site_of_the_clean_cell_A": 1.76, "guest_to_neighbours_A": {"Mo": [2.03, 2.03, 2.03, 2.03]}, "guest_Voronoi_volume_A3": 11.0, "largest_move_of_the_host_A": 0.28, "guest_Bader_charge_e": -0.82, "above_the_lowest_eV": 0.34}}], "at_the_boundary": [{"form": "interstitial, on the plane", "such_places_per_nm2": 6.37, "r²SCAN": {"nearest_site_of_the_clean_cell_A": 1.85, "guest_to_neighbours_A": {"Mo": [2.14, 2.14, 2.24, 2.24, 2.66, 2.66]}, "guest_Voronoi_volume_A3": 12.5, "largest_move_of_the_host_A": 0.32, "guest_Bader_charge_e": -0.82, "segregation_energy_eV": -2.37}}, {"form": "interstitial, 0.2 Å from the plane", "such_places_per_nm2": 12.74, "r²SCAN": {"nearest_site_of_the_clean_cell_A": 1.65, "guest_to_neighbours_A": {"Mo": [2.08, 2.12, 2.15, 2.19]}, "guest_Voronoi_volume_A3": 13.0, "largest_move_of_the_host_A": 0.51, "guest_Bader_charge_e": -0.82, "segregation_energy_eV": -1.77}}, {"form": "interstitial, 0.9 Å from the plane", "such_places_per_nm2": 12.74, "r²SCAN": {"nearest_site_of_the_clean_cell_A": 1.55, "guest_to_neighbours_A": {"Mo": [2.03, 2.04, 2.15, 2.17]}, "guest_Voronoi_volume_A3": 13.0, "largest_move_of_the_host_A": 0.49, "guest_Bader_charge_e": -0.81, "segregation_energy_eV": -1.72}}, {"form": "in place of Mo, 1.2 Å from the plane", "such_places_per_nm2": 12.74, "r²SCAN": {"site_without_the_guest": {"neighbours": "13 Mo at a mean 2.90 Å", "Voronoi_volume_A3": 16.0}, "guest_off_that_site_A": 1.05, "guest_to_neighbours_A": {"Mo": [2.15, 2.18, 2.23]}, "guest_Voronoi_volume_A3": 15.8, "largest_move_of_the_host_A": 0.15, "guest_Bader_charge_e": -0.79, "segregation_energy_eV": -1.32}}], "lowest_form": {"segregation_energy_eV": {"r²SCAN": -2.37, "PBEsol": -2.3, "RPBE": -2.11}, "agreement": "The methods agree on the sign. In r²SCAN, PBEsol and RPBE the boundary binds the guest. They span 0.26 eV, or 11% of the largest."}, "cohesion": {"method": "The cell is parted at the weakest cut that was found for the clean boundary (others may be as weak) by 13 Å of vacuum, with a dipole correction, and relaxed. The change in the work of separation is the guest's energy on the faces less that in its lowest form at the boundary (Rice and Wang's measure), so a positive one strengthens it and a negative one embrittles it. This is ideal brittle parting, with no plasticity, and it matters only as far as the guest gathers there. r²SCAN relaxed 3 of the potential's forms on the faces.", "lab_check": "This sort passed its lab check, of the sign of a guest's effect on cohesion in metals. Most of those measurements are loose, and the size of the change is unchecked.", "with_the_guest_in_its_lowest_form_on_or_just_under_either_face": {"form": "added, 2.0 Å beyond the outermost plane of a face", "r²SCAN": {"guest_to_neighbours_A": {"Mo": [1.89]}, "largest_move_of_the_host_A": 0.15, "guest_Bader_charge_e": -0.68, "change_in_work_function_eV": 0.52, "segregation_energy_eV": -5.72}, "change_in_work_of_separation_eV_per_guest": {"r²SCAN": -3.34, "PBEsol": -3.39, "RPBE": -3.65}, "at_this_coverage": {"r²SCAN": {"J_m2": -0.68, "percent_of_the_clean_work": -13.9}}, "agreement": "The methods agree on the sign. In r²SCAN, PBEsol and RPBE it lowers the work of separation of the boundary. They span 0.31 eV, or 8% of the largest."}, "with_the_guest_left_where_that_cut_finds_it": {"form": "added, 1.6 Å beyond the outermost plane of a face", "r²SCAN": {"guest_to_neighbours_A": {"Mo": [2.13, 2.13]}, "largest_move_of_the_host_A": 0.14, "guest_Bader_charge_e": -0.74, "change_in_work_function_eV": 0.25, "segregation_energy_eV": -5.71}, "change_in_work_of_separation_eV_per_guest": {"r²SCAN": -3.34, "PBEsol": -3.36, "RPBE": -3.51}, "at_this_coverage": {"r²SCAN": {"J_m2": -0.68, "percent_of_the_clean_work": -13.9}}, "agreement": "The methods agree on the sign. In r²SCAN, PBEsol and RPBE it lowers the work of this parting, which isn't the easiest. They span 0.17 eV, or 5% of the largest."}}, "structure": {"about": "The lowest form at the boundary, relaxed in r²SCAN, in Å, from the guest outwards. The boundary is normal to z.", "cell": [[7.877, 4.982, 0.0], [-7.877, 4.982, 0.0], [0.0, 0.0, 26.391]], "atoms": "F 0.00 0.00 0.00; Mo 1.87 -1.04 0.12; Mo -1.87 -1.04 -0.13; Mo 0.35 -0.05 2.21; Mo -0.35 -0.05 -2.21; Mo -1.21 2.01 1.24; Mo 1.21 2.02 -1.24; Mo 2.03 2.01 1.21; Mo -2.03 2.01 -1.21; Mo -0.45 -3.04 -1.19; Mo 0.45 -3.04 1.19; Mo -2.83 -0.05 2.15; Mo 2.83 -0.05 -2.15; Mo -1.21 -2.00 3.11; Mo 1.21 -2.00 -3.11; Mo 0.00 3.98 0.00; Mo 3.49 -0.03 2.15; Mo -3.50 -0.03 -2.15; Mo 1.94 -2.01 3.14; Mo -1.94 -2.01 -3.14; Mo 2.73 -3.02 -1.21; Mo -2.73 -3.02 1.21; Mo 0.35 2.99 3.13; Mo -0.35 2.98 -3.13; Mo -1.23 0.97 4.14; Mo 1.23 0.97 -4.14; Mo 1.91 0.97 4.13; Mo -1.91 0.97 -4.13; Mo 4.28 1.93 -1.20; Mo -4.28 1.93 1.20; Mo 4.78 -0.93 0.02; Mo -4.78 -0.92 -0.02; Mo 2.80 2.98 -3.13; Mo -2.80 2.98 3.12; Mo 0.34 -1.02 5.13; Mo -0.34 -1.02 -5.13; Mo 4.38 -2.01 -3.13; Mo -4.39 -2.01 3.13; Mo 0.34 -4.01 4.14; Mo -0.34 -4.01 -4.14; Mo 2.81 -1.01 -5.12; Mo -2.81 -1.01 5.12; Mo 4.38 0.97 -4.14; Mo -4.38 0.97 4.14; Mo 3.49 -1.01 5.12; Mo -3.49 -1.01 -5.12; Mo 5.97 -0.02 -2.14; Mo -5.97 -0.02 2.14; Mo 0.34 1.98 6.11; Mo -0.34 1.98 -6.11; Mo 1.23 3.97 -5.12; Mo -1.23 3.97 5.12; Mo 5.07 0.97 4.14; Mo -5.07 0.97 -4.14; Mo -1.23 -3.01 6.10; Mo 1.23 -3.01 -6.10; Mo 6.65 -0.03 2.13; Mo -6.65 -0.03 -2.14; Mo 2.81 1.98 -6.11; Mo -2.81 1.98 6.11; Mo 1.92 -3.01 6.11; Mo -1.92 -3.01 -6.12; Mo -1.24 -0.02 7.12; Mo 1.23 -0.02 -7.12; Mo 3.50 1.98 6.11; Mo -3.50 1.98 -6.12; Mo 1.91 -0.02 7.11; Mo -1.92 -0.02 -7.11; Mo 5.96 -1.02 -5.12; Mo -5.96 -1.02 5.12; Mo 4.38 -0.02 -7.12; Mo -4.39 -0.02 7.12; Mo 0.34 -2.02 8.11; Mo -0.34 -2.02 -8.11; Mo -1.24 2.97 8.11; Mo 1.24 2.97 -8.11; Mo 5.06 -0.02 7.12; Mo -5.07 -0.02 -7.12; Mo -2.81 -2.02 8.11; Mo 2.81 -2.01 -8.11; Mo 1.91 2.97 8.11; Mo -1.91 2.97 -8.11; Mo 3.49 -2.01 8.11; Mo -3.49 -2.01 -8.11; Mo 0.34 0.98 9.09; Mo -0.34 0.98 -9.09; Mo -2.81 0.98 9.09; Mo 2.81 0.98 -9.09; Mo 3.49 0.98 9.09; Mo -3.49 0.98 -9.09; Mo -1.24 -4.00 9.09; Mo 1.24 -4.00 -9.09; Mo -1.24 -1.03 10.09; Mo 1.23 -1.03 -10.09; Mo 1.92 -1.03 10.09; Mo -1.92 -1.03 -10.09; Mo 7.53 -0.02 -7.12; Mo -7.54 -0.02 7.12; Mo 0.34 3.96 10.09; Mo -0.34 3.96 -10.09; Mo -5.97 0.98 9.09; Mo 5.96 0.98 -9.09; Mo -4.39 -1.03 10.09; Mo 4.38 -1.03 -10.09; Mo -1.26 1.98 11.09; Mo 1.25 1.98 -11.09; Mo 5.07 -1.03 10.09; Mo -5.07 -1.03 -10.09; Mo 1.89 1.98 11.09; Mo -1.90 1.98 -11.09; Mo 0.32 -3.00 11.09; Mo -0.32 -3.00 -11.09; Mo 2.83 -3.00 -11.09; Mo -2.83 -3.00 11.09; Mo 0.42 -0.01 12.00; Mo -0.42 -0.01 -12.00; Mo 4.40 1.98 -11.09; Mo -4.41 1.98 11.09; Mo -2.73 -0.01 12.00; Mo 2.73 -0.01 -12.00; Mo 3.57 -0.01 12.00; Mo -3.57 -0.01 -12.00; Mo -5.88 -0.01 12.00; Mo 5.88 -0.01 -12.00; Mo 1.57 -2.05 13.19; Mo -1.58 -2.05 13.19; Mo 0.00 2.93 13.19; Mo 6.72 -0.01 12.00; Mo -6.73 -0.01 -12.00; Mo 3.15 2.93 13.19; Mo -3.15 2.93 13.19"}, "run_times": ["relaxations with the learned potential PET-MAD, which propose the guest's sites, 3 runs (128 to 130 atoms): 80 to 165 s each on 16 vCPUs (AMD EPYC, Intel Xeon).", "r²SCAN relaxation, 8 runs (128 to 130 atoms): 215 to 500 s each on 8 vCPUs (AMD EPYC).", "r²SCAN relaxation, in which at least one calculation stopped for want of memory, 11 runs: 414 to 771 s each on 8 vCPUs (AMD EPYC).", "r²SCAN relaxation, 11 runs (129 to 131 atoms): 221 to 579 s each on 16 vCPUs (AMD EPYC).", "r²SCAN single point, with a search for lower electronic states, in the DFT code, 4 runs (128 to 130 atoms): 343 to 739 s each on 16 vCPUs (AMD EPYC).", "PBEsol stresses of the perfect crystal, for its lattice, in the DFT code (1 atoms): 5 s on 16 vCPUs (AMD EPYC).", "PBEsol single point, with a search for lower electronic states, in the DFT code, 7 runs (128 to 131 atoms): 27 to 42 s each on one H200.", "RPBE stresses of the perfect crystal, for its lattice, in the DFT code (1 atoms): 4 s on 16 vCPUs (AMD EPYC).", "RPBE single point, with a search for lower electronic states, in the DFT code, 7 runs (128 to 131 atoms): 18 to 39 s each on one H200.", "r²SCAN single point, with a search for lower electronic states, in the DFT code, 7 runs (130 to 131 atoms): 51 to 87 s each on one H200.", "r²SCAN relaxation, 5 runs (130 to 131 atoms): 22 to 29 s each on one H200."]}